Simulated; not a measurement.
{"series": "Adsorption of HNMe2 on monoclinic ZrO₂(-111), beyond DFT", "what_changes": "how the surface is ended", "about": "These values are gathered from the members' own records, and the series may have further members that aren't given here. A pair of members is compared in the methods that have both. The methods disagree on it if two put it in opposite orders, each by more than any stated margin, and it's otherwise too close to tell if one is within that margin. Signs are counted likewise. A percentage is null where the mean size is within the margin. Agreement between methods doesn't show that they're right.", "quantities": [{"quantity": "adsorption energy, in eV", "methods_and_checks": ["Plane-wave PAW DFT, with one adsorbate in a periodic slab's cell. A learned potential proposed the poses, r²SCAN+rVV10 relaxed the best, and the other functionals took its lowest structure, which they relaxed again on metals and left as it was elsewhere, so another form may be lower in them. Each value is for the lowest structure found in which the adsorbate stays whole, counted from the clean slab and the free adsorbate, and is negative for binding. A member that reacted in every start, or in effect in its lowest structure, is missing. Reactions weren't searched for and no barrier was calculated, so a member with no remark on a lower product may be only metastable too. Members can also differ in their cell, as each one's coverage shows, and unlike surfaces in their slab's thickness and in how fully they're ended. The methods beyond DFT are single points on r²SCAN+rVV10's structures. The RPA takes the whole slab and PBEsol's orbitals, and rSE adds renormalised single excitations. A CCSD(T)-corrected value is RPA+rSE's on the slab, or failing that r²SCAN+rVV10's, plus CCSD(T)'s difference from it on a capped cluster."], "members": [{"member": "bare monoclinic ZrO₂(-111)", "note": "0.8 per nm²; N bonded to the surface's Zr at 2.40 Å; in RPA+rSE its class is unchecked against measurements", "RPA+rSE": -1.62, "RPA": -1.46, "r²SCAN+rVV10": -1.57, "rev-vdW-DF2": -1.42, "RPBE-D3": -1.39, "HSE06-D3": -1.58, "ωB97M-V": -1.63}, {"member": "hydroxylated monoclinic ZrO₂(-111), with 4.5 bridging OH per nm²", "note": "0.8 per nm²; N bonded to the surface's Zr at 2.46 Å; in r²SCAN+rVV10 its class is unchecked against measurements; in RPA+rSE its class is unchecked against measurements", "RPA+rSE": -1.42, "RPA": -1.25, "r²SCAN+rVV10": -1.37, "rev-vdW-DF2": -1.22, "RPBE-D3": -1.24, "HSE06-D3": -1.4, "ωB97M-V": -1.44}], "agreement": {"margin": 0.05, "all methods": {"on_each_member's_sign": {"agree": 2, "disagree": 0}, "on_each_pair's_order": {"agree": 1, "disagree": 0}}, "RPA against RPA+rSE": {"on_each_member's_sign": {"agree": 2, "disagree": 0}, "on_each_pair's_order": {"agree": 1, "disagree": 0}, "mean_difference": 0.165, "mean_absolute_difference_as_percent_of_the_mean_size": 10.9, "mean_absolute_difference_in_changes_between_members_as_percent_of_their_mean_size": 5.0}, "r²SCAN+rVV10 against RPA+rSE": {"on_each_member's_sign": {"agree": 2, "disagree": 0}, "on_each_pair's_order": {"agree": 1, "disagree": 0}, "mean_difference": 0.05, "mean_absolute_difference_as_percent_of_the_mean_size": 3.3, "mean_absolute_difference_in_changes_between_members_as_percent_of_their_mean_size": 0.0}, "rev-vdW-DF2 against RPA+rSE": {"on_each_member's_sign": {"agree": 2, "disagree": 0}, "on_each_pair's_order": {"agree": 1, "disagree": 0}, "mean_difference": 0.2, "mean_absolute_difference_as_percent_of_the_mean_size": 13.2, "mean_absolute_difference_in_changes_between_members_as_percent_of_their_mean_size": 0.0}, "RPBE-D3 against RPA+rSE": {"on_each_member's_sign": {"agree": 2, "disagree": 0}, "on_each_pair's_order": {"agree": 1, "disagree": 0}, "mean_difference": 0.205, "mean_absolute_difference_as_percent_of_the_mean_size": 13.5, "mean_absolute_difference_in_changes_between_members_as_percent_of_their_mean_size": 25.0}, "HSE06-D3 against RPA+rSE": {"on_each_member's_sign": {"agree": 2, "disagree": 0}, "on_each_pair's_order": {"agree": 1, "disagree": 0}, "mean_difference": 0.03, "mean_absolute_difference_as_percent_of_the_mean_size": 2.0, "mean_absolute_difference_in_changes_between_members_as_percent_of_their_mean_size": 10.0}, "ωB97M-V against RPA+rSE": {"on_each_member's_sign": {"agree": 2, "disagree": 0}, "on_each_pair's_order": {"agree": 1, "disagree": 0}, "mean_difference": -0.015, "mean_absolute_difference_as_percent_of_the_mean_size": 1.0, "mean_absolute_difference_in_changes_between_members_as_percent_of_their_mean_size": 5.0}}}]}